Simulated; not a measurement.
{"formula": "Ba4Sb2O", "space_group": "I4mm", "property": "Raman spectrum", "method": {"name": "harmonic modes at Γ, from force constants by displacements in r²SCAN+rVV10, and Born charges and Raman tensors by perturbation theory in r²SCAN, with Placzek's formula for a powder's areas at 532 nm and 300 K, off resonance", "program": "The DFT code, with our own scripts for the modes, their symmetries and their areas", "known_error": "In our tests on 40 insulators, half of 110 measured Raman lines were met within 1.4%, and nine in ten within 7%; the line of largest area was the one that is measured strongest in 8 of 10 crystals (whose spectra we took from memory), and no efficiency was set against a measured one."}, "notes": ["Strongest means of largest area. Widths aren't calculated, and a narrow line may stand taller.", "Only a few kinds of bond are examined in naming a mode's motion, so it may also stretch others.", "Stability away from Γ wasn't calculated.", "The values leave out spin–orbit coupling.", "The remaining notes are on the crystal's structure and ground state.", "Without spin–orbit coupling, a narrow gap in r²SCAN+rVV10 of a compound of Sb, Te, Hg or Tl can be too wide as well as too narrow.", "With spin–orbit coupling a gap in r²SCAN+rVV10 is usually too narrow, so it needn't be nearer the real one than the gap without."], "caution": "Some of these results are doubtful; see the notes after them.", "values": {"lines_allowed_by_symmetry": 12, "strongest_line_cm-1": 76, "strongest_line_percent_of_area": 24, "strongest_line_efficiency_1e-9_per_cm_per_sr": 790, "total_efficiency_1e-9_per_cm_per_sr": 3300, "lines": [{"frequency_cm-1": 52, "symmetry": "E", "area_percent_of_strongest": 66, "kinetic_energy_and_motion": "Ba 86%"}, {"frequency_cm-1": 57, "symmetry": "E", "area_percent_of_strongest": "<1", "kinetic_energy_and_motion": "Ba 72%, Sb 28%"}, {"frequency_cm-1": 60, "symmetry": "B1", "area_percent_of_strongest": 2, "kinetic_energy_and_motion": "Ba 100%"}, {"frequency_cm-1": 76, "symmetry": "A1", "area_percent_of_strongest": 85, "kinetic_energy_and_motion": "Ba 84%"}, {"frequency_cm-1": 76, "symmetry": "E", "area_percent_of_strongest": 100, "kinetic_energy_and_motion": "Sb 59%, Ba 41%"}, {"frequency_cm-1": 83, "symmetry": "E", "area_percent_of_strongest": 48, "kinetic_energy_and_motion": "Sb 68%, Ba 32%"}, {"frequency_cm-1": 96, "symmetry": "A1", "area_percent_of_strongest": 3, "kinetic_energy_and_motion": "Sb 59%, Ba 41%"}, {"frequency_cm-1": 108, "symmetry": "E", "area_percent_of_strongest": 16, "kinetic_energy_and_motion": "Ba 94%"}, {"frequency_cm-1": 110, "symmetry": "A1", "area_percent_of_strongest": 16, "kinetic_energy_and_motion": "Ba 77%, Sb 21%"}, {"frequency_cm-1": 117, "symmetry": "A1", "area_percent_of_strongest": 10, "kinetic_energy_and_motion": "Sb 82%, Ba 17%"}, {"frequency_cm-1": 215, "symmetry": "A1", "area_percent_of_strongest": 47, "kinetic_energy_and_motion": "O 87%; stretches Ba–O"}, {"frequency_cm-1": 216, "symmetry": "E", "area_percent_of_strongest": 23, "kinetic_energy_and_motion": "O 93%; stretches Ba–O"}], "optical_modes_by_where_symmetry_allows_them": {"Raman": "B1", "Raman and infrared": "5A1 + 6E"}, "mean_electronic_permittivity": 7.94}, "structure": {"cell": {"a": 5.221, "c": 18.496}, "sites": [["Ba", "2a", 0, 0, 0], ["Ba", "2a", 0, 0, 0.3454], ["Ba", "4b", 0, 0.5, 0.1652], ["Sb", "2a", 0, 0, 0.5298], ["Sb", "2a", 0, 0, 0.8033], ["O", "2a", 0, 0, 0.1463]], "relaxed_in": "r²SCAN+rVV10", "starting_structure": "a guess, made by putting other elements into another crystal's structure, and relaxing or resizing it with learned potentials"}, "ground_state": {"method": "r²SCAN+rVV10", "program": "dft", "energy_above_hull_meV_per_atom": 0, "magnetic_order": "none"}, "notes_on_the_results": {"notes": ["The line at 76 cm⁻¹ is 85% as strong as the strongest, so a small error could make them change places.", "A spectrum might not resolve the strongest and the line at 75.9 cm⁻¹. As one line, they would have an efficiency of 1452 × 10⁻⁹ per cm and steradian, but only vibrations that symmetry makes equal count as one line here.", "For the three strongest lines, the sites with at least 15% of the kinetic energy are: Sb2 (51%) and Ba3 (28%) in the E line at 76 cm⁻¹; Ba2 (66%) in the A1 line at 76 cm⁻¹; Ba2 (66%) and Ba3 (19%) in the E line at 52 cm⁻¹. An element's sites are numbered in the structure's order.", "With a least direct gap of only 0.91 eV in r²SCAN+rVV10, the Raman strengths are rough, and in our test a gap of 1.2 eV gave ZnO the wrong strongest line. They grow fast as a gap narrows, so any error in the gap shows in them, and a laser of 2.33 eV that is near the real gap, or above it, gives other strengths, by resonance.", "Polar modes are given at their transverse frequencies, with only the Raman area that is scattered within about 15 cm⁻¹ of those. Their longitudinal and oblique waves scatter at other frequencies, up to 260 cm⁻¹, and are left out of the lines, the total and the shares."]}, "run_times": {"this_property": ["r²SCAN+rVV10 finite-difference Γ-point phonons with their ground state (7 atoms, 100 k-points): 71 s on 16 vCPUs (Intel Xeon).", "r²SCAN DFPT permittivity and Born charges with their ground state (7 atoms, 100 k-points, 600-point k-mesh for the density and further k-points of its own for the field's response): 41 s on 16 vCPUs (AMD EPYC).", "r²SCAN DFPT Raman tensors and χ⁽²⁾ with their ground state (7 atoms, 5×5×5 k-mesh, 10×10×10 k-mesh for the density and further k-points of its own for the field's response): 5.3 min on 16 vCPUs (Intel Xeon).", "Together these used 1.9 vCPU-hours."]}}